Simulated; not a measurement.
{"material": "I-43d Sc₄C₃(100) on I-42m Zr₃GeO₈(001)", "family": "junctions of semiconductors and insulators", "design": {"substrate": "Zr3GeO8", "film": "Sc4C3", "fit": 1}, "method": "One abrupt interface between two stoichiometric slabs in vacuum, at 0 K, with the film strained to the substrate. Indices are on the axes of each space group's standard setting. Each crystal was relaxed beforehand in r²SCAN+rVV10 in VASP. The learned potential PET-MAD ranked its faces and endings, and with D3 chose the arrangement, and but for magnetic metals and some other magnets set the film's thinning and inner displacements and each slab's far face, which DFT holds as they are. r²SCAN+rVV10 in our DFT code (PAW, 480 eV, dipole correction) relaxed up to 6 Å on each side of the interface, and the same atoms of each slab alone, for up to three pairs of endings. The values are those of the pair with the highest work of separation less the cost of its two cuts, which is the potential's less what the bare slabs gain in DFT. That pair's bare film is then compared, by its shape, with a table, made once beforehand, of the substrates that this library's calculations relaxed for the same cut of its face. Here the most like of them lies clearly above the lowest in a cell that tiles this one, of those with no more paired anions. So the film is also started from that lowest slab, strained to fit, and relaxed and run in the same way as the search's. It ends 0.25 J/m² lower, so the work of separation, the film's bare levels and the dipole are that film's. The field that carries the film's band edges to the interface in the joined cell is still fitted with the search's own film. Band edges are those of the unstrained bulk crystals in HSE06, plus any spin–orbit shift, lined up by the atoms' potentials in each slab's middle, and followed to the interface along any field there. The spin–orbit shifts of Zr₃GeO₈ are from r²SCAN in VASP.", "check_against_measurements": {"summary": "The valence offsets were compared with published measurements on 103 pairs, whatever face was measured, and the conduction offsets on 40, many of them derived from measured gaps. They were 0.91 and 0.93 eV off (root mean square). Half of the valence offsets were within 0.38 eV, but 19 missed by over 1 eV, and the worst by 3.9 eV. Sorted afterwards, those with a face that is said to be made neutral by a partly filled plane, or with a warning of a field, did no better than predicting no change, and those with a gap of over 6 eV were about 1.2 eV off. The work and the dipole are unchecked. About a fifth of the library was added after this comparison: most of its magnets, ordered alloys and semimetals, every crystal of over 24 atoms, and those with Pr, Nd or a noble gas.", "properties": {"valence offset": {"bar": "missed, with a mean error in a change of 0.92 eV, against a bar of 0.35 and 1.76 for predicting no change", "least_change_taken_as_resolved": "0.95 eV"}, "conduction offset": {"bar": "missed, with a mean error in a change of 0.70 eV, against a bar of 0.35 and 1.42 for predicting no change", "least_change_taken_as_resolved": "0.95 eV"}}}, "known_limit": "Our DFT code often warns that a k-mesh, which is shifted off Γ, lacks the crystal's symmetry. For 107 bulk crystals with that warning, the HSE06 gaps were within 0.1 eV of VASP's. Its effect on the slabs is untested.", "warnings": ["Nothing tests how far the two crystals would react in time, or whether this interface could be grown. Other faces, endings or oxygen contents can give very different values."], "caution": "Some of these results are doubtful; see the notes after them.", "substrate": {"formula": "Zr3GeO8", "space_group": "I-42m", "lattice_lengths_A": [5.009, 5.009, 10.454], "face": "(001)", "cells_in_the_ending": 1, "outer_planes_before_relaxing": "O₂, ZrGe at 0.9 Å, O₂ at 1.9 Å, O₂ at 2.6 Å", "on_the_relaxed_bare_face": "each element's outermost atom lies at a depth of 0.0 Å for O, 0.7 Å for Ge and 0.9 Å for Zr", "hse06_gap_eV": 5.72, "r2scan_rvv10_gap_without_spin_orbit_coupling_eV": 4.58, "spin_orbit_coupling_included": true, "bare_ionisation_energy_eV": 8.66, "bare_electron_affinity_eV": 2.94}, "film": {"formula": "Sc4C3", "space_group": "I-43d", "lattice_lengths_A": [7.194, 7.194, 7.194], "face": "(100)", "cells_in_the_ending": 1, "outer_planes_before_relaxing": "C, Sc₂ at 0.4 Å, C at 0.9 Å, Sc₂ at 1.4 Å (the cut goes through a plane of C₂, and leaves it partly filled, with C)", "on_the_relaxed_bare_face": "each element's outermost atom lies at a depth of 0.0 Å for Sc and 0.9 Å for C", "note": "The lattice lengths are the unstrained crystal's, and the bare levels the strained film's.", "hse06_gap_eV": 0.97, "r2scan_rvv10_gap_without_spin_orbit_coupling_eV": 0.53, "spin_orbit_coupling_included": false, "bare_ionisation_energy_eV": 3.11, "bare_electron_affinity_eV": 2.14}, "fit": "1 cell of Sc₄C₃(100) on 2 of Zr₃GeO₈(001), with [001] along [110], in 50.2 Å² and 187 atoms; the film is strained by −1.5% and −1.5% in the plane and +0.9% along its normal", "values": {"valence_offset_eV": 4.0, "conduction_offset_eV": -0.75, "work_of_separation_J_per_m2": null, "shortest_distance_across_A": 1.99, "interface_dipole_eV": -1.55, "alignment": "straddling (type I), with the lower conduction edge in Sc₄C₃ and the higher valence edge in Sc₄C₃"}, "standard_errors": {}, "definitions": {"valence_offset_eV": "The film's valence edge less the substrate's.", "conduction_offset_eV": "The film's conduction edge less the substrate's.", "work_of_separation_J_per_m2": "The energy to part the interface into two relaxed slabs, with the film still strained.", "shortest_distance_across_A": "The shortest distance between an atom of the substrate and one of the film.", "interface_dipole_eV": "How far joining raises the film's levels against the substrate's, from where a common vacuum level puts them."}, "search": ["Zr₃GeO₈ ends, before relaxing and in one cell of its face, in O₂, ZrGe at 0.9 Å, O₂ at 1.9 Å, O₂ at 2.6 Å", "Sc₄C₃ ends, before relaxing and in one cell of its face, in C, Sc₂ at 0.4 Å, C at 0.9 Å, Sc₂ at 1.4 Å (the cut goes through a plane of C₂, and leaves it partly filled, with C)"], "other_endings": ["with Zr₃GeO₈ ending in O₂, Zr₂ at 1.0 Å, O₂ at 1.9 Å, O₂ at 2.6 Å, the search's own cells rank 0.12 J/m² behind in the same DFT, and that pair was taken no further"], "bonding": "shortest distance across 1.99 Å (Sc–O, the film's atom first); contacts within 1.17 times their covalent radii and 0.7 Å of both atoms' shortest: Sc–O 14.0 per nm² at 1.99–2.35 Å, C–Zr 6.0 per nm² at 2.07–2.45 Å", "structure": {"cell_A": [[5.009, 5.009, 0.0], [-5.009, 5.009, 0.0], [0.0, 0.0, 57.6]], "symbols": "O O Zr Zr O O O O Zr Ge O O O O Zr Zr O O O O Zr Ge O O O O Zr Zr O O O O Zr Ge O O O O Zr Zr O O O O Zr Ge O O O O Zr Zr O O O O Zr Ge O O O O Zr Zr O O O O Zr Ge O O O O Zr Zr O O O O Zr Ge O O O O Zr Zr O O O O Zr Ge O O C Sc Sc C Sc Sc C C Sc Sc C Sc Sc C C Sc Sc C Sc Sc C C Sc Sc C Sc Sc C C Sc Sc C Sc Sc C C Sc Sc C Sc Sc C C Sc Sc C Sc Sc C C Sc Sc C Sc Sc C C Sc Sc C Sc Sc C C Sc Sc C Sc Sc C C Sc Sc C Sc Sc C C Sc Sc C Sc Sc C C Sc Sc C Sc Sc C", "substrate_atoms": 96, "positions_from_the_learned_potential_A": [[1.16, 1.18, 6.6], [3.84, 3.85, 6.6], [-0.0, 2.51, 7.56], [-2.51, 5.02, 7.56], [-1.5, 6.52, 8.45], [1.5, 3.51, 8.45], [1.07, 1.08, 9.28], [-1.07, 8.94, 9.28], [2.5, 2.51, 10.16], [-0.0, 0.0, 10.19], [1.08, 3.93, 11.1], [-1.08, 6.09, 11.1], [3.49, 3.49, 11.84], [1.52, 1.52, 11.84], [-2.5, 5.01, 12.8], [0.0, 2.5, 12.8], [0.99, 4.02, 13.75], [-0.99, 5.99, 13.75], [3.57, 3.57, 14.47], [1.44, 1.44, 14.47], [0.0, 0.0, 15.41], [2.5, 2.5, 15.41], [-1.44, 6.44, 16.35], [1.44, 3.57, 16.35], [0.99, 0.99, 17.07], [4.02, 4.02, 17.07], [0.0, 2.5, 18.02], [-2.5, 5.01, 18.02], [-1.52, 6.53, 18.97], [1.52, 3.49, 18.97], [1.07, 1.07, 19.7], [3.94, 3.94, 19.7], [2.5, 2.5, 20.64], [0.0, 0.0, 20.64], [1.07, 3.93, 21.58], [-1.05, 6.05, 21.64], [3.5, 3.51, 22.26], [1.52, 1.54, 22.28], [-2.52, 5.0, 23.25], [0.03, 2.52, 23.27], [0.93, 4.21, 24.14], [-1.22, 6.34, 24.28], [3.54, 3.8, 24.94], [-3.73, 6.24, 24.72], [4.45, 5.4, 26.28], [-2.42, 7.28, 25.44], [-1.73, 6.56, 26.93], [1.16, 3.05, 26.35], [1.16, 6.19, 6.6], [-1.17, 3.85, 6.6], [-0.0, 7.52, 7.56], [2.5, 5.02, 7.56], [-1.5, 1.51, 8.45], [-3.51, 3.51, 8.45], [1.07, 6.09, 9.28], [-1.07, 3.93, 9.28], [-2.51, 2.51, 10.16], [-0.0, 5.01, 10.19], [-3.93, 3.93, 11.1], [3.93, 6.09, 11.1], [-1.52, 3.49, 11.84], [1.52, 6.53, 11.84], [2.5, 5.01, 12.8], [0.0, 7.51, 12.8], [0.99, 9.03, 13.75], [4.02, 5.99, 13.75], [-1.44, 3.57, 14.47], [1.44, 6.44, 14.47], [0.0, 5.01, 15.41], [-2.5, 2.5, 15.41], [3.57, 6.44, 16.35], [1.44, 8.58, 16.35], [0.99, 5.99, 17.07], [-0.99, 4.02, 17.07], [0.0, 7.51, 18.02], [2.5, 5.01, 18.02], [-1.52, 1.52, 18.97], [-3.49, 3.49, 18.97], [1.07, 6.08, 19.7], [-1.07, 3.94, 19.7], [-2.5, 2.5, 20.64], [0.0, 5.01, 20.64], [-3.95, 3.97, 21.63], [-1.03, 1.05, 21.66], [-1.51, 3.47, 22.34], [1.52, 6.51, 22.32], [2.56, 5.0, 23.22], [-0.02, 7.52, 23.13], [1.33, 8.55, 24.19], [3.64, 6.34, 24.4], [-1.48, 4.0, 25.12], [1.04, 6.62, 25.92], [0.12, 4.83, 26.16], [-2.81, 3.02, 25.79], [-1.72, 2.25, 27.1], [-3.93, 4.12, 26.69], [-0.36, 2.56, 50.41], [-0.9, 4.48, 51.0], [3.05, 6.0, 50.58], [0.91, 5.42, 50.11], [-0.65, 6.89, 49.48], [1.74, 3.32, 49.83], [-2.29, 5.4, 49.32], [3.92, 4.25, 49.46], [-3.41, 3.53, 48.89], [0.16, 1.09, 48.8], [-1.81, 2.26, 48.04], [-0.57, 4.05, 47.94], [1.85, 5.63, 47.8], [0.03, 6.85, 47.41], [1.43, 3.06, 47.57], [-1.11, 8.73, 47.14], [-2.47, 6.15, 47.09], [-4.29, 4.92, 46.68], [-0.62, 1.64, 46.03], [-3.08, 3.12, 46.02], [2.54, 5.47, 45.61], [-1.14, 4.21, 45.68], [1.4, 3.61, 45.3], [-0.07, 6.12, 45.3], [-1.84, 7.37, 44.76], [-0.58, 9.14, 44.22], [-3.09, 5.6, 44.22], [0.01, 1.71, 43.86], [1.32, 8.03, 43.85], [-1.1, 3.61, 43.48], [2.44, 6.12, 43.49], [0.67, 4.87, 42.95], [-0.59, 6.64, 42.41], [1.92, 3.1, 42.41], [-2.49, 5.52, 42.04], [3.83, 4.21, 42.04], [-3.61, 3.61, 41.67], [-0.07, 1.11, 41.67], [-1.84, 2.36, 41.14], [-0.58, 4.13, 40.59], [1.92, 5.6, 40.59], [0.01, 6.72, 40.23], [1.32, 3.02, 40.22], [-1.1, 8.62, 39.86], [-2.57, 6.12, 39.86], [-4.34, 4.87, 39.32], [-0.59, 1.63, 38.78], [-3.08, 3.1, 38.78], [2.52, 5.52, 38.41], [-1.18, 4.21, 38.41], [1.4, 3.61, 38.04], [-0.07, 6.12, 38.04], [-1.84, 7.37, 37.51], [-0.58, 9.14, 36.96], [-3.09, 5.6, 36.96], [0.01, 1.71, 36.6], [1.32, 8.03, 36.6], [-1.1, 3.61, 36.23], [2.44, 6.12, 36.23], [0.67, 4.87, 35.69], [-0.59, 6.64, 35.15], [1.92, 3.1, 35.15], [-2.49, 5.52, 34.78], [3.83, 4.21, 34.78], [-3.61, 3.61, 34.41], [-0.07, 1.11, 34.41], [-1.84, 2.36, 33.88], [-0.58, 4.13, 33.33], [1.92, 5.6, 33.33], [0.01, 6.69, 32.97], [1.31, 3.01, 33.02], [-1.09, 8.59, 32.64], [-2.55, 6.13, 32.63], [-4.33, 4.87, 32.08], [-0.58, 1.64, 31.55], [1.91, 8.03, 31.55], [2.54, 5.52, 31.13], [-1.19, 4.17, 31.15], [1.34, 3.64, 30.9], [-0.11, 6.12, 30.61], [-1.92, 7.35, 30.38], [-0.67, 9.23, 29.92], [-3.09, 5.48, 29.86], [0.22, 1.74, 29.44], [1.24, 8.01, 29.47], [-1.13, 3.39, 28.95], [2.34, 6.04, 28.76], [0.4, 4.9, 28.41], [-0.04, 7.63, 27.65], [1.89, 2.98, 28.19], [3.56, 4.38, 27.87]], "relaxed_positions_A": [[1.16, 1.18, 6.6], [3.84, 3.85, 6.6], [-0.0, 2.51, 7.56], [-2.51, 5.02, 7.56], [-1.5, 6.52, 8.45], [1.5, 3.51, 8.45], [1.07, 1.08, 9.28], [-1.07, 8.94, 9.28], [2.5, 2.51, 10.16], [-0.0, 0.0, 10.19], [1.08, 3.93, 11.1], [-1.08, 6.09, 11.1], [3.49, 3.49, 11.84], [1.52, 1.52, 11.84], [-2.5, 5.01, 12.8], [0.0, 2.5, 12.8], [0.99, 4.02, 13.75], [-0.99, 5.99, 13.75], [3.57, 3.57, 14.47], [1.44, 1.44, 14.47], [0.0, 0.0, 15.41], [2.5, 2.5, 15.41], [-1.44, 6.44, 16.35], [1.44, 3.57, 16.35], [0.99, 0.99, 17.07], [4.02, 4.02, 17.07], [0.0, 2.5, 18.02], [-2.5, 5.01, 18.02], [-1.52, 6.53, 18.97], [1.52, 3.49, 18.97], [1.07, 1.07, 19.7], [3.94, 3.94, 19.7], [2.5, 2.5, 20.64], [0.0, 0.0, 20.64], [1.08, 3.93, 21.53], [-1.06, 6.06, 21.6], [3.56, 3.55, 22.16], [1.54, 1.56, 22.29], [-2.51, 4.99, 23.22], [0.01, 2.52, 23.31], [0.96, 4.24, 24.13], [-1.1, 6.18, 24.27], [3.53, 3.61, 24.71], [-3.66, 6.2, 24.72], [4.84, 5.83, 26.84], [-2.38, 7.25, 25.38], [-1.67, 6.58, 26.88], [1.16, 3.02, 26.32], [1.16, 6.19, 6.6], [-1.17, 3.85, 6.6], [-0.0, 7.52, 7.56], [2.5, 5.02, 7.56], [-1.5, 1.51, 8.45], [-3.51, 3.51, 8.45], [1.07, 6.09, 9.28], [-1.07, 3.93, 9.28], [-2.51, 2.51, 10.16], [-0.0, 5.01, 10.19], [-3.93, 3.93, 11.1], [3.93, 6.09, 11.1], [-1.52, 3.49, 11.84], [1.52, 6.53, 11.84], [2.5, 5.01, 12.8], [0.0, 7.51, 12.8], [0.99, 9.03, 13.75], [4.02, 5.99, 13.75], [-1.44, 3.57, 14.47], [1.44, 6.44, 14.47], [0.0, 5.01, 15.41], [-2.5, 2.5, 15.41], [3.57, 6.44, 16.35], [1.44, 8.58, 16.35], [0.99, 5.99, 17.07], [-0.99, 4.02, 17.07], [0.0, 7.51, 18.02], [2.5, 5.01, 18.02], [-1.52, 1.52, 18.97], [-3.49, 3.49, 18.97], [1.07, 6.08, 19.7], [-1.07, 3.94, 19.7], [-2.5, 2.5, 20.64], [0.0, 5.01, 20.64], [-3.92, 3.99, 21.6], [-1.02, 1.07, 21.63], [-1.49, 3.48, 22.3], [1.52, 6.51, 22.31], [2.63, 5.01, 23.25], [-0.06, 7.51, 23.15], [1.33, 8.54, 24.17], [3.71, 6.32, 24.36], [-1.41, 3.91, 25.02], [1.12, 6.65, 25.98], [0.14, 4.86, 26.07], [-2.78, 3.06, 25.75], [-1.69, 2.38, 27.1], [-3.77, 4.22, 26.71], [-0.34, 2.6, 50.34], [-0.89, 4.52, 50.92], [3.06, 6.04, 50.5], [0.93, 5.46, 50.03], [-0.63, 6.93, 49.41], [1.75, 3.36, 49.75], [-2.28, 5.44, 49.25], [3.93, 4.29, 49.38], [-3.4, 3.58, 48.82], [0.17, 1.13, 48.72], [-1.8, 2.31, 47.97], [-0.55, 4.09, 47.87], [1.86, 5.67, 47.72], [0.04, 6.9, 47.34], [1.45, 3.1, 47.5], [-1.1, 8.78, 47.07], [-2.46, 6.19, 47.01], [-4.27, 4.96, 46.6], [-0.61, 1.69, 45.95], [-3.06, 3.17, 45.95], [2.55, 5.51, 45.54], [-1.12, 4.26, 45.61], [1.42, 3.66, 45.22], [-0.05, 6.16, 45.23], [-1.82, 7.41, 44.69], [-0.57, 9.19, 44.15], [-3.07, 5.64, 44.15], [0.03, 1.75, 43.78], [1.33, 8.07, 43.78], [-1.09, 3.65, 43.41], [2.45, 6.17, 43.41], [0.68, 4.91, 42.87], [-0.57, 6.68, 42.33], [1.94, 3.14, 42.33], [-2.48, 5.56, 41.96], [3.84, 4.26, 41.96], [-3.59, 3.66, 41.59], [-0.05, 1.15, 41.6], [-1.82, 2.41, 41.06], [-0.57, 4.18, 40.52], [1.94, 5.64, 40.52], [0.03, 6.76, 40.15], [1.33, 3.06, 40.15], [-1.09, 8.66, 39.78], [-2.56, 6.17, 39.78], [-4.33, 4.91, 39.24], [-0.57, 1.67, 38.7], [-3.07, 3.14, 38.7], [2.53, 5.56, 38.34], [-1.17, 4.26, 38.33], [1.42, 3.66, 37.97], [-0.05, 6.16, 37.97], [-1.82, 7.41, 37.43], [-0.57, 9.19, 36.89], [-3.07, 5.64, 36.89], [0.03, 1.75, 36.52], [1.33, 8.07, 36.52], [-1.09, 3.65, 36.15], [2.45, 6.17, 36.15], [0.68, 4.91, 35.61], [-0.57, 6.68, 35.07], [1.94, 3.14, 35.07], [-2.48, 5.56, 34.71], [3.84, 4.26, 34.7], [-3.59, 3.66, 34.34], [-0.05, 1.15, 34.34], [-1.82, 2.41, 33.8], [-0.57, 4.18, 33.26], [1.94, 5.64, 33.26], [0.02, 6.73, 32.88], [1.32, 3.06, 32.93], [-1.07, 8.64, 32.56], [-2.54, 6.19, 32.54], [-4.31, 4.92, 31.96], [-0.55, 1.69, 31.43], [1.91, 8.04, 31.47], [2.57, 5.56, 31.04], [-1.15, 4.15, 31.04], [1.36, 3.71, 30.81], [-0.14, 6.16, 30.51], [-1.95, 7.38, 30.31], [-0.68, 9.28, 29.85], [-3.07, 5.45, 29.79], [0.22, 1.62, 29.12], [1.2, 8.02, 29.42], [-1.09, 3.4, 28.87], [2.26, 6.09, 28.67], [0.45, 4.87, 28.36], [-0.0, 7.75, 27.52], [1.98, 3.03, 28.13], [3.61, 4.46, 27.8]], "largest_force_eV_per_A": 0.084}, "notes_on_the_results": {"warnings": ["Alone, the slab of Sc₄C₃ carries a field, by which its bare levels were moved 0.12 eV.", "Alone, the slab of Sc₄C₃ has states deep in its gap, as a face that isn't fully reconstructed does. Its bare levels, the dipole and the work may therefore be far from a real surface's, and so may the line-up where the crystals hardly bond.", "The joined cell has rearranged, moving an atom of Zr in Zr₃GeO₈ by 1.3 Å and an atom of Sc in Sc₄C₃ by 1.3 Å, and another search could end elsewhere.", "Alone, the slab of Sc₄C₃ has rearranged, moving an atom of C by 2.1 Å. Its bare levels are that slab's, and the work is measured against it.", "The joined cell is the search's own, and wasn't started again from the lower bare film, so it may not be the lowest. A lower one would have a higher work, and could have another line-up and dipole.", "The comparison with measurements had each search's own bare slabs and joined cell, so it doesn't test a work that is found this way."], "why_null": "Values of work_of_separation_J_per_m2 that aren't known to be sound are left out."}, "run_times": ["structure search with the learned potential PET-MAD and D3 (187 atoms): 852 s on 16 vCPUs (AMD EPYC).", "r²SCAN+rVV10 potentials and edges of a bulk crystal in our DFT code, 2 runs (12 to 14 atoms): 9 to 11 s each on 16 vCPUs (Intel Xeon).", "HSE06 band edges of a bulk crystal in our DFT code, 2 runs (12 to 14 atoms): 13 to 14 s each on 16 vCPUs (AMD EPYC).", "r²SCAN+rVV10 relaxation of a slab in our DFT code, 5 runs (91 to 187 atoms): 54 to 1,047 s each on 16 vCPUs (Intel Xeon).", "r²SCAN+rVV10 single point of a slab in our DFT code, 5 runs (91 to 187 atoms): 65 to 563 s each on 16 vCPUs (Intel Xeon).", "r²SCAN+rVV10 relaxation of the film that starts from the table's slab in our DFT code (91 atoms): 179 s on 16 vCPUs (Intel Xeon).", "r²SCAN+rVV10 single point of the film that starts from the table's slab in our DFT code (91 atoms): 201 s on 16 vCPUs (Intel Xeon).", "HSE06 band edges of Zr₃GeO₈, at listed points and over the zone, in our DFT code (12 atoms): 20 s on 16 vCPUs (AMD EPYC).", "HSE06 band edges of Sc₄C₃, at listed points and over the zone, in our DFT code (14 atoms): 19 s on 16 vCPUs (Intel Xeon)."]}